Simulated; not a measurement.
{"reaction": "Ir(Me-amd)(CO)2 + NH2 → Ir(CH3NC(CH2)NCH3)(CO)2 + NH3", "what": "Abstraction in the gas: NH2 takes H from C.", "abbreviations": {"Me-amd": "N,N'-dimethylacetamidinate, C4H9N2"}, "about": "One reaction of two uncharged molecules in the gas. The first is a precursor for atomic layer or chemical vapour deposition, a fragment of one or the product of its earlier exchanges, and the other a co-reactant, etchant, by-product or radical that it may meet. Such reactions run where doses overlap, and are only analogues of those on a surface. The reaction was listed by rule, so the same pair may react faster in another way, and its molecules may never have been made. Each is taken as a monomer, though some, such as BH3 and many of Al's, dimerise. Formulas show which atoms are joined, and no multiple bonds.", "method": {"program": "PySCF 2.15.1, in Gaussian basis sets with density fitting. Elements beyond Kr have scalar-relativistic core potentials, and lighter ones no relativity.", "search": "The learned potential OrbMol-v2 searched each molecule's shapes, conformers and spins. It sought the path from random guesses with the bonds half made, and by drawing the free molecules together, and followed each saddle down on both sides. Isomers of one complex are taken to interconvert freely.", "structures": "The lowest few forms of each molecule and the lowest path's saddles were relaxed in ωB97X-D3(BJ), in def2-TZVP with def2-SVP on C and H. So were that path's intermediates, and the reactants' complex and the deepest one where the potential binds them by over 34 kJ/mol, in one whole spin. That functional also gave the harmonic vibrations (by finite differences), the dipoles, the Mayer bond orders and the Hirshfeld charges, whose free atoms are spherical, spin-restricted Hartree–Fock ones.", "energies": "Single points on those structures in def2-TZVPD, with no counterpoise correction. ωB97M-V is the main method, and each molecule has the spin that is lowest in it. Open shells are unrestricted, and so is a singlet saddle, pair's complex or molecule with a partly filled d shell, where ωB97X-D3(BJ) finds that lower. Those states were tested for stability only in that functional, from which the others start. The d⁰ molecules of Cr, Ru and Os were tested too, unless a doubt says otherwise, but are taken as open shells only where all four functionals prefer that by 8 kJ/mol or more, since exact exchange favours it. Other singlet molecules are restricted and untested. r²SCAN has no exact exchange, and usually puts barriers too low. Spin–orbit coupling is left out, but for the levels of free O, OH and halogen atoms, which are from separate first-order PBE0 runs in our DFT code.", "thermal_terms": "Ideal gases at 1 bar, of rigid rotors with unscaled harmonic vibrations, each in one conformer. The entropy of modes under about 100 cm⁻¹ is damped by Grimme's formula. All the methods share these terms.", "rates": "Transition-state theory from the free reactants over each saddle, with Eckart's tunnelling. That is in series with their meeting, as hard spheres 5 Å across, and with the products' parting, by detailed balance with such a meeting (or for a single product, with its falling apart at kT/h). They're forward rates, in the limit of high pressure, with any complex in a steady state. An error of 10 kJ/mol changes one eightfold at 300 °C. The shared entropies' error can be tenfold too, and isn't in the spread."}, "known_errors": ["Against measurements on small molecules, ωB97M-V missed three of our five marks. Its reaction enthalpies are off by 7 kJ/mol on average (8%) in 27 cases with no transition metal, which passed, and by 20 (24%) in 14 with one, which missed. Its 16 rates of abstraction are off threefold on average, which passed. Its 12 other rates are off twentyfold, and their changes between like cases by 106%, which missed. The worst are its only two of transition metals: Ti(NMe2)4 with NH3 is ten million times too slow, for no known reason, and Fe(CO)4 with H2, which changes spin, 20,000 times too fast. Its 20 activation energies are off by 7 kJ/mol (42%), which missed. In that order CCSD(T), which lacks that Ti case, is off by 6%, 16%, elevenfold, eightfold and 21%. Four more cases have no calculated rate. Nearly all the rates are of silanes and germanes, and none is of Mo, W, Ru, Rh or Ir, nor of an exchange between centres, a silylation, an addition to an oxo or a transfer of O.", "In 47 random cases with a rate, most of them small, a separate search from other random starts gave one over ten times higher in 1 (2%), by 300,000 times, and over ten times lower in 2.", "DFT refines only the potential's lowest saddle for a stage, unless that fails. "], "molecules": {"Ir(Me-amd)(CO)2": {"spin": "singlet", "reacting_bonds": ["C–H 1.10 Å, order 0.94"], "charges_e": ["Ir +0.06", "C -0.10"], "dipole_D": 4.9, "symmetry_number": 1}, "NH2": {"spin": "doublet", "dipole_D": 1.95, "symmetry_number": 2}, "Ir(CH3NC(CH2)NCH3)(CO)2": {"spin": "doublet", "charges_e": ["Ir +0.07"], "dipole_D": 4.69, "symmetry_number": 1}, "NH3": {"spin": "singlet", "reacting_bonds": ["N–H 1.01 Å, order 1.00"], "charges_e": ["N -0.33"], "dipole_D": 1.7, "symmetry_number": 3}}, "reaction_enthalpy_at_298_K_kJ_mol": {"ωB97M-V": -44.2, "PW6B95-D3(BJ)": -50.5, "PBE0-D3(BJ)": -49.6, "r²SCAN-D4": -55.4, "range": "11.2 kJ/mol, 22% of their mean size", "signs": "agree"}, "of_which_zero_point_kJ_mol": 4.5, "reaction_entropy_at_298_K_J_mol_K": -4.5, "ωB97M-V_reaction_free_energy_at_1_bar_kJ_mol": {"100 °C": -42.9, "200 °C": -43.0, "300 °C": -43.3, "400 °C": -43.6}, "paths": [{"whole_spin": "doublet", "tries": 224, "path": "The lowest found. A lower one may exist.", "stages": [{"saddle_between": "the reactants' complex and the products' complex, by descents on the potential, whose saddle is like this one", "imaginary_mode_cm-1": "1817i", "enthalpy_over_the_free_reactants_at_298_K_kJ_mol": {"ωB97M-V": 28.5, "PW6B95-D3(BJ)": 19.5, "PBE0-D3(BJ)": 11.5, "r²SCAN-D4": 2.7, "range": "25.8 kJ/mol, 166% of their mean size", "signs": "agree"}, "of_which_zero_point_kJ_mol": -1.7, "entropy_at_298_K_J_mol_K": -143.1, "parting": ["C–H 1.30 Å, order 0.57"], "forming": ["N–H 1.30 Å, order 0.49"], "charge_on_the_first_reactants_atoms_e": 0.01, "spin_on_them": 0.43, "structure_Å": "Ir 0.00 0.00 0.00; C 2.59 -0.24 2.04; H 2.73 0.85 1.94; H 3.58 -0.71 1.96; H 2.19 -0.44 3.05; N 1.70 -0.69 0.99; C 1.39 -1.96 0.77; C 1.94 -3.11 1.53; H 1.21 -3.17 2.60; H 1.83 -4.08 1.04; H 2.94 -2.95 1.95; N 0.42 -2.04 -0.14; C -0.30 -3.25 -0.46; H 0.39 -4.06 -0.75; H -0.93 -3.61 0.37; H -0.95 -3.06 -1.32; C -0.01 1.81 0.41; O 0.01 2.92 0.69; C -1.57 0.17 -0.98; O -2.54 0.23 -1.58; N 0.26 -3.15 3.48; H -0.24 -2.31 3.17; H -0.32 -3.93 3.16"}], "lowest_complexes_found": [{"what": "the reactants' complex", "enthalpy_over_the_free_reactants_at_298_K_kJ_mol": {"signs": "agree"}, "entropy_at_298_K_J_mol_K": -119.1, "parting": ["C–H 1.10 Å, order 0.93"], "forming": ["N–H 2.79 Å, order 0.00"], "charge_on_the_first_reactants_atoms_e": 0.01, "spin_on_them": 0.01}]}], "rates": {"°C": [100, 200, 300, 400], "log10_rate_constant_cm3_per_molecule_and_s": {"ωB97M-V": [-16.9, -16.3, -15.8, -15.4], "PW6B95-D3(BJ)": [-15.8, -15.4, -15.0, -14.7], "PBE0-D3(BJ)": [-14.8, -14.6, -14.3, -14.1], "r²SCAN-D4": [-13.9, -13.8, -13.6, -13.5], "range": [3.0, 2.5, 2.2, 1.9]}, "ωB97M-V_log10_chance_per_collision": [-7.7, -7.1, -6.7, -6.3], "ωB97M-V_limited_at_300_°C_by": "a saddle", "ωB97M-V_tunnelling_factor_at_the_highest_saddle": [9.2, 3.9, 2.5, 1.9]}, "run_times": ["search over shapes, conformers and spins, with the learned potential OrbMol-v2, 4 runs (3 to 20 atoms): 9 to 117 s each on 4 vCPUs (AMD EPYC).", "ωB97X-D3(BJ) relaxations and vibrations, and single points in four functionals, in PySCF (20 atoms): 1,633 s on 16 vCPUs (AMD EPYC).", "ωB97X-D3(BJ) relaxations and vibrations, and single points in four functionals, in PySCF, 2 runs (3 to 4 atoms): 12 to 16 s each on 4 vCPUs (AMD EPYC).", "ωB97X-D3(BJ) relaxations and vibrations, and single points in four functionals, in PySCF (19 atoms): 4,722 s on 8 vCPUs (AMD EPYC).", "search for a reaction's path, with the learned potential OrbMol-v2, 2 runs (23 atoms): 722 to 959 s each on 16 vCPUs (AMD EPYC).", "ωB97X-D3(BJ) saddle search and vibrations, and single points in four functionals, in PySCF (23 atoms): 5,207 s on 16 vCPUs (AMD EPYC).", "ωB97X-D3(BJ) relaxation of a complex, its vibrations, and single points in four functionals, in PySCF (23 atoms): 7,093 s on 16 vCPUs (AMD EPYC)."]}